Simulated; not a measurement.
{"material": "Cmc2₁ Gd₃GaO₆(110) on P-3m1 CaMg₂Sb₂(10-11)", "family": "junctions of semiconductors and insulators", "design": {"substrate": "CaMg2Sb2", "film": "Gd3GaO6", "fit": 1}, "method": "One abrupt interface between two stoichiometric slabs in vacuum, at 0 K, with the film strained to the substrate. Indices are on the axes of each space group's standard setting. Each crystal was relaxed beforehand in r²SCAN+rVV10 in VASP. The learned potential PET-MAD ranked its faces and endings, and with D3 chose the arrangement, and but for magnetic metals and some other magnets set the film's thinning and inner displacements and each slab's far face, which DFT holds as they are. r²SCAN+rVV10 in our DFT code (PAW, 480 eV, dipole correction) relaxed up to 6 Å on each side of the interface, and the same atoms of each slab alone, for up to three pairs of endings. The values are those of the pair with the highest work of separation less the cost of its two cuts, which is the potential's less what the bare slabs gain in DFT. Band edges are those of the unstrained bulk crystals in HSE06, plus any spin–orbit shift from r²SCAN in VASP, lined up by the atoms' potentials in each slab's middle, and followed to the interface along any field there.", "check_against_measurements": {"summary": "The valence offsets were compared with published measurements on 103 pairs, whatever face was measured, and the conduction offsets on 40, many of them derived from measured gaps. They were 0.91 and 0.93 eV off (root mean square). Half of the valence offsets were within 0.38 eV, but 19 missed by over 1 eV, and the worst by 3.9 eV. Sorted afterwards, those with a face that is said to be made neutral by a partly filled plane, or with a warning of a field, did no better than predicting no change, and those with a gap of over 6 eV were about 1.2 eV off. The work and the dipole are unchecked. About a fifth of the library was added after this comparison: most of its magnets, ordered alloys and semimetals, every crystal of over 24 atoms, and those with Pr, Nd or a noble gas.", "properties": {"valence offset": {"bar": "missed, with a mean error in a change of 0.92 eV, against a bar of 0.35 and 1.76 for predicting no change", "least_change_taken_as_resolved": "0.95 eV"}, "conduction offset": {"bar": "missed, with a mean error in a change of 0.70 eV, against a bar of 0.35 and 1.42 for predicting no change", "least_change_taken_as_resolved": "0.95 eV"}}}, "known_limit": "Where our DFT code holds a lanthanide's 4f shell in the core, it uses pslibrary's PAW files with an added f projector. That projector was set by agreement with VASP, so a repeat in VASP isn't wholly independent.", "warnings": ["The 4f electrons of Gd are held in the core, as for a trivalent atom, by pslibrary's PAW files with an added f projector that was set by agreement with VASP.", "Nothing tests how far the two crystals would react in time, or whether this interface could be grown. Other faces, endings or oxygen contents can give very different values."], "caution": "Some of these results are doubtful; see the notes after them.", "substrate": {"formula": "CaMg2Sb2", "space_group": "P-3m1", "lattice_lengths_A": [4.652, 4.652, 7.538], "face": "(10-11)", "cells_in_the_ending": 1, "outer_planes_before_relaxing": "Mg, Sb at 0.7 Å, Ca at 1.1 Å, Sb at 1.4 Å", "on_the_relaxed_bare_face": "each element's outermost atom lies at a depth of 0.0 Å for Mg, 0.3 Å for Sb and 0.9 Å for Ca", "hse06_gap_eV": 1.17, "r2scan_rvv10_gap_without_spin_orbit_coupling_eV": 1.15, "spin_orbit_coupling_included": true, "bare_ionisation_energy_eV": 3.86, "bare_electron_affinity_eV": 2.68}, "film": {"formula": "Gd3GaO6", "space_group": "Cmc2_1", "lattice_lengths_A": [8.907, 11.164, 5.448], "face": "(110)", "cells_in_the_ending": 1, "outer_planes_before_relaxing": "O, GdO at 0.4 Å, GaO at 1.2 Å, GdO at 1.9 Å", "on_the_relaxed_bare_face": "each element's outermost atom lies at a depth of 0.0 Å for O, 0.2 Å for Gd and 0.7 Å for Ga", "note": "The lattice lengths are the unstrained crystal's, and the bare levels the strained film's.", "hse06_gap_eV": 5.33, "r2scan_rvv10_gap_without_spin_orbit_coupling_eV": 4.24, "spin_orbit_coupling_included": true, "bare_ionisation_energy_eV": 6.15, "bare_electron_affinity_eV": 0.83}, "fit": "2 cells of Gd₃GaO₆(110) on 2 of CaMg₂Sb₂(10-11), with [1-1-2] along [2-1-1-3], in 79.5 Å² and 190 atoms; the film is strained by +3.7% and −1.5% in the plane and −0.7% along its normal", "values": {"valence_offset_eV": -3.55, "conduction_offset_eV": 0.6, "work_of_separation_J_per_m2": 1.09, "shortest_distance_across_A": 1.95, "interface_dipole_eV": -1.26, "alignment": "straddling (type I), with the lower conduction edge in CaMg₂Sb₂ and the higher valence edge in CaMg₂Sb₂"}, "standard_errors": {}, "definitions": {"valence_offset_eV": "The film's valence edge less the substrate's.", "conduction_offset_eV": "The film's conduction edge less the substrate's.", "work_of_separation_J_per_m2": "The energy to part the interface into two relaxed slabs, with the film still strained.", "shortest_distance_across_A": "The shortest distance between an atom of the substrate and one of the film.", "interface_dipole_eV": "How far joining raises the film's levels against the substrate's, from where a common vacuum level puts them."}, "search": ["the learned potential PET-MAD, with D3's dispersion, relaxed 32 placings, and has a work of separation of 1.16 J/m² for this one", "CaMg₂Sb₂ ends, before relaxing and in one cell of its face, in Mg, Sb at 0.7 Å, Ca at 1.1 Å, Sb at 1.4 Å", "Gd₃GaO₆ ends, before relaxing and in one cell of its face, in O, GdO at 0.4 Å, GaO at 1.2 Å, GdO at 1.9 Å", "the potential has no spin, and was given Y in place of Gd"], "other_endings": [], "bonding": "shortest distance across 1.95 Å (O–Mg, the film's atom first); contacts within 1.17 times their covalent radii and 0.7 Å of both atoms' shortest: O–Mg 2.5 per nm² at 1.95–1.97 Å, O–Ca 3.8 per nm² at 2.26–2.67 Å, Gd–Sb 5.0 per nm² at 3.25–3.76 Å, Gd–Mg 1.3 per nm² at 3.75 Å", "structure": {"cell_A": [[2.326, 8.547, 0.0], [-9.304, 0.0, 0.0], [0.0, 0.0, 57.6]], "symbols": "Mg Sb Ca Sb Mg Mg Sb Ca Sb Mg Mg Sb Ca Sb Mg Mg Sb Ca Sb Mg Mg Sb Ca Sb Mg Mg Sb Ca Sb Mg Mg Sb Ca Sb Mg Mg Sb Ca Sb Mg Mg Sb Ca Sb Mg Mg Sb Ca Sb Mg Mg Sb Ca Sb Mg Mg Sb Ca Sb Mg Mg Sb Ca Sb Mg Mg Sb Ca Sb Mg O Gd O Ga O Gd O O Gd O O Gd O O Gd O Ga O Gd O O Gd O Ga O Gd O O Gd O O Gd O O Gd O Ga O Gd O O Gd O Ga O Gd O O Gd O O Gd O O Gd O Ga O Gd O O Gd O Ga O Gd O O Gd O O Gd O O Gd O Ga O Gd O O Gd O Ga O Gd O O Gd O O Gd O O Gd O Ga O Gd O O Gd O Ga O Gd O O Gd O O Gd O O Gd O Ga O Gd O", "substrate_atoms": 70, "positions_from_the_learned_potential_A": [[-4.65, 2.03, 6.8], [-2.33, 3.49, 7.17], [-4.65, 5.76, 7.64], [-2.33, 7.97, 7.74], [-2.33, 0.82, 8.61], [-2.32, 3.86, 10.0], [-4.65, 5.33, 10.78], [-2.33, 7.62, 11.04], [-2.33, 1.32, 11.39], [-4.65, 2.77, 12.14], [-4.65, 5.78, 13.58], [-2.33, 7.23, 14.32], [-2.33, 0.95, 14.63], [-4.65, 3.22, 14.94], [-2.33, 4.67, 15.69], [-2.33, 7.68, 17.13], [-2.33, 0.58, 17.88], [-4.65, 2.85, 18.19], [-2.33, 5.12, 18.5], [-4.65, 6.57, 19.24], [-2.33, 1.03, 20.68], [-4.65, 2.48, 21.43], [-2.33, 4.75, 21.74], [-4.65, 7.02, 22.05], [-2.33, 8.47, 22.8], [-4.65, 2.93, 24.23], [-2.34, 4.36, 24.96], [-4.61, 6.69, 25.37], [-4.64, 0.38, 25.61], [-2.33, 1.8, 26.41], [-2.35, 4.9, 27.71], [-4.57, 6.36, 28.81], [-1.96, 8.47, 29.88], [-2.11, 2.3, 29.27], [-4.69, 3.64, 29.54], [-0.0, 2.03, 6.8], [-6.98, 3.49, 7.17], [-0.0, 5.76, 7.64], [-6.98, 7.97, 7.74], [-6.98, 0.82, 8.61], [-6.98, 3.86, 10.0], [-0.0, 5.33, 10.78], [-6.98, 7.62, 11.04], [-6.98, 1.32, 11.39], [0.0, 2.77, 12.14], [-0.0, 5.78, 13.58], [-6.98, 7.23, 14.32], [-6.98, 0.95, 14.63], [-0.0, 3.22, 14.94], [-6.98, 4.67, 15.69], [-6.98, 7.68, 17.13], [-6.98, 0.58, 17.88], [-0.0, 2.85, 18.19], [-6.98, 5.12, 18.5], [0.0, 6.57, 19.24], [-6.98, 1.03, 20.68], [0.0, 2.48, 21.43], [-6.98, 4.75, 21.74], [-0.0, 7.02, 22.05], [-6.98, 8.47, 22.8], [-0.0, 2.93, 24.23], [-6.96, 4.43, 24.92], [-0.03, 6.67, 25.22], [-0.01, 0.37, 25.56], [-6.97, 1.82, 26.24], [-6.94, 4.91, 27.7], [-0.1, 6.32, 28.32], [2.1, 8.32, 28.74], [-7.01, 2.21, 28.97], [0.36, 3.98, 29.77], [-8.68, 2.02, 50.8], [-1.46, 1.38, 50.52], [-0.28, 8.13, 50.53], [-2.04, 7.8, 50.07], [0.35, 4.96, 49.75], [-7.67, 0.56, 49.2], [-6.09, 6.93, 49.29], [-0.64, 0.6, 48.73], [0.82, 7.02, 48.66], [-1.55, 6.91, 48.42], [-4.44, 8.26, 47.32], [-5.29, 6.02, 47.14], [-7.58, 5.86, 46.94], [0.14, 8.13, 46.66], [-2.12, 7.99, 46.54], [0.37, 1.67, 45.94], [-7.6, 0.39, 45.81], [-5.89, 7.27, 45.2], [1.11, 7.0, 45.08], [-0.26, 4.87, 44.73], [-1.44, 7.43, 44.22], [-0.43, 2.48, 43.87], [-1.35, 0.41, 43.75], [-3.13, 0.28, 43.15], [-7.64, 6.1, 42.99], [-0.72, 5.73, 42.42], [-4.92, 7.86, 42.22], [-8.73, 1.64, 42.03], [2.13, 8.04, 41.74], [-0.4, 7.89, 41.58], [0.3, 5.01, 40.48], [-4.02, 7.01, 40.31], [-6.33, 6.82, 40.02], [-0.91, 0.55, 39.81], [-3.17, 0.39, 39.62], [-1.82, 6.89, 39.05], [-0.5, 5.61, 38.89], [-4.6, 8.22, 38.28], [-6.9, 7.95, 38.17], [1.03, 5.81, 37.81], [-0.15, 8.38, 37.3], [-2.63, 7.71, 36.96], [-0.06, 1.35, 36.83], [-1.85, 1.24, 36.28], [-6.39, 7.02, 36.07], [0.59, 6.66, 35.5], [-0.16, 4.55, 35.32], [-1.6, 6.88, 35.15], [-8.21, 0.46, 34.9], [-1.43, 0.28, 34.71], [1.55, 6.02, 33.44], [0.72, 3.71, 33.43], [-5.06, 7.69, 33.21], [0.36, 1.51, 32.94], [-1.93, 1.24, 32.83], [-0.72, 7.86, 32.03], [0.72, 6.67, 31.85], [0.04, 4.93, 31.47], [-7.84, 0.37, 31.52], [2.0, 7.76, 31.02], [-2.86, 6.29, 50.8], [-4.95, 5.65, 50.52], [-6.1, 3.86, 50.53], [-7.86, 3.53, 50.07], [-5.46, 0.69, 49.75], [-1.85, 4.84, 49.2], [-2.6, 2.66, 49.29], [-4.13, 4.88, 48.73], [-4.99, 2.75, 48.66], [-7.36, 2.64, 48.42], [-0.95, 3.99, 47.32], [-1.8, 1.74, 47.14], [-4.09, 1.59, 46.94], [-5.68, 3.86, 46.66], [-7.93, 3.72, 46.54], [-3.12, 5.94, 45.94], [-1.79, 4.66, 45.81], [-2.4, 2.99, 45.2], [-4.7, 2.72, 45.08], [-6.07, 0.59, 44.73], [-7.26, 3.16, 44.22], [-3.92, 6.76, 43.87], [-4.84, 4.68, 43.75], [-6.62, 4.56, 43.15], [-4.15, 1.82, 42.99], [-6.53, 1.46, 42.42], [-1.43, 3.58, 42.22], [-2.91, 5.91, 42.03], [-3.69, 3.77, 41.74], [-6.22, 3.62, 41.58], [-5.52, 0.73, 40.48], [-0.53, 2.74, 40.31], [-2.84, 2.54, 40.02], [-4.39, 4.82, 39.81], [-6.65, 4.66, 39.62], [-7.63, 2.62, 39.05], [-6.31, 1.34, 38.89], [-1.11, 3.94, 38.28], [-3.41, 3.67, 38.17], [-4.78, 1.54, 37.81], [-5.97, 4.11, 37.3], [0.86, 3.43, 36.96], [-3.55, 5.63, 36.83], [-5.33, 5.52, 36.28], [-2.88, 2.76, 36.1], [-5.26, 2.4, 35.57], [-5.96, 0.28, 35.34], [-7.46, 2.58, 35.19], [-2.4, 4.73, 34.9], [-4.88, 4.56, 34.73], [-4.13, 1.67, 33.63], [-2.7, 7.96, 33.47], [-1.67, 3.42, 33.14], [-3.09, 5.84, 32.99], [-5.45, 5.46, 32.85], [-6.59, 3.47, 32.59], [-5.18, 2.38, 32.26], [-5.59, 0.69, 31.58], [-2.23, 4.67, 31.48], [-4.28, 3.8, 31.47]], "relaxed_positions_A": [[-4.65, 2.03, 6.8], [-2.33, 3.49, 7.17], [-4.65, 5.76, 7.64], [-2.33, 7.97, 7.74], [-2.33, 0.82, 8.61], [-2.32, 3.86, 10.0], [-4.65, 5.33, 10.78], [-2.33, 7.62, 11.04], [-2.33, 1.32, 11.39], [-4.65, 2.77, 12.14], [-4.65, 5.78, 13.58], [-2.33, 7.23, 14.32], [-2.33, 0.95, 14.63], [-4.65, 3.22, 14.94], [-2.33, 4.67, 15.69], [-2.33, 7.68, 17.13], [-2.33, 0.58, 17.88], [-4.65, 2.85, 18.19], [-2.33, 5.12, 18.5], [-4.65, 6.57, 19.24], [-2.33, 1.03, 20.68], [-4.65, 2.48, 21.43], [-2.33, 4.75, 21.74], [-4.65, 7.02, 22.05], [-2.33, 8.47, 22.8], [-4.65, 2.93, 24.23], [-2.35, 4.36, 25.0], [-4.62, 6.7, 25.3], [-4.64, 0.37, 25.62], [-2.34, 1.8, 26.41], [-2.37, 4.94, 27.74], [-4.58, 6.38, 28.93], [-1.99, 8.48, 29.84], [-2.11, 2.31, 29.3], [-4.68, 3.64, 29.6], [-0.0, 2.03, 6.8], [-6.98, 3.49, 7.17], [-0.0, 5.76, 7.64], [-6.98, 7.97, 7.74], [-6.98, 0.82, 8.61], [-6.98, 3.86, 10.0], [-0.0, 5.33, 10.78], [-6.98, 7.62, 11.04], [-6.98, 1.32, 11.39], [0.0, 2.77, 12.14], [0.0, 5.78, 13.58], [-6.98, 7.23, 14.32], [-6.98, 0.95, 14.63], [0.0, 3.22, 14.94], [-6.98, 4.67, 15.69], [-6.98, 7.68, 17.13], [-6.98, 0.58, 17.88], [0.0, 2.85, 18.19], [-6.98, 5.12, 18.5], [0.0, 6.57, 19.24], [-6.98, 1.03, 20.68], [0.0, 2.48, 21.43], [-6.98, 4.75, 21.74], [0.0, 7.02, 22.05], [-6.98, 8.47, 22.8], [0.0, 2.93, 24.23], [-6.96, 4.43, 24.95], [-0.04, 6.66, 25.23], [-0.01, 0.35, 25.58], [-6.97, 1.8, 26.23], [-6.93, 4.92, 27.72], [-0.08, 6.31, 28.38], [2.09, 8.35, 28.75], [-6.96, 2.21, 28.97], [0.37, 3.93, 29.77], [-8.68, 2.01, 50.92], [-1.47, 1.37, 50.64], [-0.29, 8.12, 50.65], [-2.05, 7.8, 50.19], [0.34, 4.96, 49.87], [-7.68, 0.56, 49.32], [-6.1, 6.93, 49.41], [-0.65, 0.6, 48.84], [0.82, 7.01, 48.78], [-1.55, 6.9, 48.54], [-4.45, 8.25, 47.44], [-5.3, 6.01, 47.26], [-7.58, 5.86, 47.06], [0.13, 8.12, 46.78], [-2.13, 7.98, 46.66], [0.36, 1.66, 46.06], [-7.61, 0.38, 45.93], [-5.9, 7.26, 45.32], [1.1, 6.99, 45.2], [-0.27, 4.86, 44.85], [-1.45, 7.43, 44.34], [-0.44, 2.48, 43.99], [-1.36, 0.4, 43.87], [-3.14, 0.28, 43.27], [-7.65, 6.09, 43.11], [-0.72, 5.72, 42.54], [-4.93, 7.85, 42.34], [-8.74, 1.63, 42.15], [2.12, 8.04, 41.86], [-0.41, 7.88, 41.7], [0.29, 5.0, 40.6], [-4.02, 7.01, 40.43], [-6.34, 6.81, 40.14], [-0.91, 0.54, 39.93], [-3.17, 0.38, 39.74], [-1.83, 6.89, 39.17], [-0.5, 5.6, 39.01], [-4.61, 8.21, 38.4], [-6.91, 7.94, 38.29], [1.02, 5.81, 37.93], [-0.16, 8.37, 37.42], [-2.63, 7.7, 37.08], [-0.07, 1.35, 36.95], [-1.85, 1.22, 36.36], [-6.38, 7.0, 36.18], [0.6, 6.66, 35.57], [-0.16, 4.55, 35.41], [-1.61, 6.86, 35.25], [-8.22, 0.45, 34.95], [-1.44, 0.3, 34.78], [1.56, 6.04, 33.49], [0.73, 3.71, 33.49], [-5.02, 7.71, 33.24], [0.36, 1.5, 33.0], [-1.9, 1.2, 32.81], [-0.75, 7.77, 32.1], [0.73, 6.65, 31.86], [0.13, 4.88, 31.48], [-7.81, 0.4, 31.53], [1.93, 7.85, 31.09], [-2.87, 6.29, 50.92], [-4.95, 5.65, 50.64], [-6.1, 3.85, 50.65], [-7.87, 3.52, 50.19], [-5.47, 0.68, 49.87], [-1.86, 4.83, 49.32], [-2.61, 2.65, 49.41], [-4.14, 4.87, 48.84], [-5.0, 2.74, 48.78], [-7.37, 2.63, 48.54], [-0.96, 3.98, 47.44], [-1.81, 1.74, 47.26], [-4.1, 1.58, 47.06], [-5.69, 3.85, 46.78], [-7.94, 3.71, 46.66], [-3.13, 5.94, 46.06], [-1.79, 4.65, 45.93], [-2.41, 2.99, 45.32], [-4.71, 2.72, 45.2], [-6.08, 0.59, 44.85], [-7.27, 3.15, 44.34], [-3.93, 6.75, 43.99], [-4.85, 4.67, 43.87], [-6.63, 4.55, 43.27], [-4.16, 1.82, 43.11], [-6.54, 1.45, 42.54], [-1.44, 3.58, 42.34], [-2.92, 5.91, 42.15], [-3.7, 3.76, 41.86], [-6.22, 3.61, 41.7], [-5.53, 0.73, 40.6], [-0.53, 2.73, 40.43], [-2.85, 2.54, 40.14], [-4.4, 4.82, 39.93], [-6.66, 4.65, 39.74], [-7.64, 2.61, 39.17], [-6.32, 1.33, 39.01], [-1.12, 3.94, 38.4], [-3.42, 3.67, 38.29], [-4.79, 1.53, 37.93], [-5.97, 4.1, 37.42], [0.85, 3.43, 37.08], [-3.56, 5.62, 36.95], [-5.33, 5.51, 36.38], [-2.88, 2.74, 36.2], [-5.26, 2.4, 35.63], [-5.96, 0.28, 35.43], [-7.48, 2.57, 35.3], [-2.41, 4.7, 34.95], [-4.9, 4.59, 34.82], [-4.09, 1.67, 33.7], [-2.68, 7.96, 33.52], [-1.64, 3.43, 33.16], [-3.11, 5.81, 33.07], [-5.43, 5.45, 32.88], [-6.53, 3.39, 32.73], [-5.11, 2.36, 32.29], [-5.52, 0.69, 31.59], [-2.18, 4.74, 31.48], [-4.26, 3.8, 31.5]], "largest_force_eV_per_A": 0.025}, "notes_on_the_results": {"warnings": ["The slab of Gd₃GaO₆ carries a field, by which its levels are put 0.15 eV higher at the interface than in its middle. The values are less sure for that.", "The joined cell has rearranged, moving an atom of O in Gd₃GaO₆ by 1.6 Å, and another search could end elsewhere."]}, "run_times": ["structure search with the learned potential PET-MAD and D3 (190 atoms): 339 s on 16 vCPUs (Intel Xeon).", "r²SCAN+rVV10 potentials and edges of a bulk crystal in our DFT code (5 atoms): 6 s on 16 vCPUs (Intel Xeon).", "HSE06 band edges of a bulk crystal in our DFT code (5 atoms): 7 s on 16 vCPUs (AMD EPYC).", "r²SCAN+rVV10 potentials and edges of a bulk crystal in our DFT code (20 atoms): 8 s on 16 vCPUs (AMD EPYC).", "HSE06 band edges of a bulk crystal in our DFT code (20 atoms): 67 s on 60 vCPUs (AMD EPYC).", "r²SCAN+rVV10 relaxation of a slab in our DFT code, 3 runs (120 to 190 atoms): 305 to 4,587 s each on 16 vCPUs (AMD EPYC).", "r²SCAN+rVV10 single point of a slab in our DFT code (190 atoms): 1,927 s on 60 vCPUs (AMD EPYC).", "r²SCAN+rVV10 relaxation of a slab in our DFT code (70 atoms): 63 s on 16 vCPUs (AMD EPYC).", "r²SCAN+rVV10 single point of a slab in our DFT code (70 atoms): 141 s on 16 vCPUs (Intel Xeon).", "r²SCAN+rVV10 single point of a slab in our DFT code (120 atoms): 427 s on 16 vCPUs (AMD EPYC)."]}